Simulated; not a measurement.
{"series": "On amorphous AlOF, one Al atom takes one py after another", "what_changes": "their number", "about": "These values are gathered from the members' own records, and the series may have further members that aren't given here. A pair of members is compared in the methods that have both. The methods disagree on it if two put it in opposite orders, each by more than any stated margin, and it's otherwise too close to tell if one is within that margin. Signs are counted likewise. A percentage is null where the mean size is within the margin. Agreement between methods doesn't show that they're right.", "quantities": [{"quantity": "the energy to take up the last ligand, in eV", "methods_and_checks": ["A model of a step in thermal atomic layer etching. Materials and reagents are varied systematically, so this pair needn't be a known or workable etch. Each value is the energy of its equation's right side less the left, so a large positive one is a very unfavourable step. What isn't in square brackets is a gas. Each gas is the one written molecule, though some would condense or form dimers, as those of Al and Ga do strongly. Plane-wave PAW DFT, with no zero-point terms. Learned potentials proposed the structures, r²SCAN+rVV10 converged them, and any other method is a single point on those. RPBE has no dispersion term, so can put a state that dispersion binds, as it does a large adsorbed molecule, far too high. This sort of step hasn't been checked against measurements on surfaces. With two or more ligands on the atom, one search alone can miss a far lower form. "], "members": [{"member": "1", "note": "[surface] + pyridine → [Al with 1 py]. It starts from a rebuilt surface, 0.21 eV below the prepared one in r²SCAN+rVV10, in which the Al atom has 4 F and 2 O as neighbours. An O and an F have also traded sites about 5 Å from that atom, which gives 0.05 eV of that gain. With 1 py, 1 of the surface's own O has changed site. That state's energy includes this, on which the methods can differ much. py is pyridine. By a learned potential, the surface with 1 py on its Al atom is metastable by about 0.5 eV. Its own record lists a doubt.", "r²SCAN+rVV10": -1.59, "HSE06-D3(BJ)": -1.59, "rev-vdW-DF2": -1.39, "RPBE": -0.36, "ωB97M-V": -1.57}, {"member": "2", "note": "[Al with 1 py] + pyridine → [Al with 2 py]. It starts from a rebuilt surface, 0.21 eV below the prepared one in r²SCAN+rVV10, in which the Al atom has 4 F and 2 O as neighbours. An O and an F have also traded sites about 5 Å from that atom, which gives 0.05 eV of that gain. With 1 py, 1 of the surface's own O has changed site. That state's energy includes this, on which the methods can differ much. With 2 py, 2 of the surface's own O have changed site. That state's energy includes this, on which the methods can differ much. With 2 py, the Al atom has moved 2.0 Å from its place in the rebuilt surface, and is already partly removed. In r²SCAN+rVV10 the last py's uptake costs energy. Only forms that hold it on this Al atom were counted, so that state may be a forced one, whose energy includes the cost of opening the site, or a lower form was missed. The bonds that tie the atom to the surface fall from 5 to 4. py is pyridine. By a learned potential, the surface with 2 py on its Al atom is metastable by about 2.1 eV. Its own record lists a doubt.", "r²SCAN+rVV10": 0.4, "HSE06-D3(BJ)": 0.42, "rev-vdW-DF2": 0.18, "RPBE": 0.26, "ωB97M-V": 0.41}], "agreement": {"margin": 0.03, "all methods but RPBE": {"on_each_member's_sign": {"agree": 2, "disagree": 0}, "on_each_pair's_order": {"agree": 1, "disagree": 0}}, "all methods": {"on_each_member's_sign": {"agree": 2, "disagree": 0}, "on_each_pair's_order": {"agree": 1, "disagree": 0}}, "HSE06-D3(BJ) against r²SCAN+rVV10": {"on_each_member's_sign": {"agree": 2, "disagree": 0}, "on_each_pair's_order": {"agree": 1, "disagree": 0}, "mean_difference": 0.01, "mean_absolute_difference_as_percent_of_the_mean_size": 1.0, "mean_absolute_difference_in_changes_between_members_as_percent_of_their_mean_size": 1.0}, "rev-vdW-DF2 against r²SCAN+rVV10": {"on_each_member's_sign": {"agree": 2, "disagree": 0}, "on_each_pair's_order": {"agree": 1, "disagree": 0}, "mean_difference": -0.01, "mean_absolute_difference_as_percent_of_the_mean_size": 21.1, "mean_absolute_difference_in_changes_between_members_as_percent_of_their_mean_size": 21.1}, "ωB97M-V against r²SCAN+rVV10": {"on_each_member's_sign": {"agree": 2, "disagree": 0}, "on_each_pair's_order": {"agree": 1, "disagree": 0}, "mean_difference": 0.015, "mean_absolute_difference_as_percent_of_the_mean_size": 1.5, "mean_absolute_difference_in_changes_between_members_as_percent_of_their_mean_size": 0.5}, "RPBE against r²SCAN+rVV10": {"on_each_member's_sign": {"agree": 2, "disagree": 0}, "on_each_pair's_order": {"agree": 1, "disagree": 0}, "mean_difference": 0.545, "mean_absolute_difference_as_percent_of_the_mean_size": 68.8, "mean_absolute_difference_in_changes_between_members_as_percent_of_their_mean_size": 68.8}}}, {"quantity": "the energy for the atom to leave with its ligands, in eV", "methods_and_checks": ["A model of a step in thermal atomic layer etching. Materials and reagents are varied systematically, so this pair needn't be a known or workable etch. Each value is the energy of its equation's right side less the left, so a large positive one is a very unfavourable step. What isn't in square brackets is a gas. Each gas is the one written molecule, though some would condense or form dimers, as those of Al and Ga do strongly. Plane-wave PAW DFT, with no zero-point terms. Learned potentials proposed the structures, r²SCAN+rVV10 converged them, and any other method is a single point on those. RPBE has no dispersion term, so can put a state that dispersion binds, as it does a large adsorbed molecule, far too high. This sort of step hasn't been checked against measurements on surfaces. With two or more ligands on the atom, one search alone can miss a far lower form. "], "members": [{"member": "1", "note": "[Al with 1 py] → [vacancy] + AlF₃(py). It starts from a rebuilt surface, 0.21 eV below the prepared one in r²SCAN+rVV10, in which the Al atom has 4 F and 2 O as neighbours. An O and an F have also traded sites about 5 Å from that atom, which gives 0.05 eV of that gain. With 1 py, 1 of the surface's own O has changed site. That state's energy includes this, on which the methods can differ much. Around the vacancy, 1 of the surface's own O has changed site. That state's energy includes this, on which the methods can differ much. By a learned potential, the surface with 1 py on its Al atom is metastable by about 0.5 eV. In r²SCAN+rVV10 the vacancy can heal by 0.8 eV. Its own record lists a doubt.", "r²SCAN+rVV10": 5.15, "HSE06-D3(BJ)": 4.89, "rev-vdW-DF2": 4.14, "RPBE": 1.61, "ωB97M-V": 5.05}, {"member": "2", "note": "[Al with 2 py] → [vacancy] + AlF₃(py)₂. It starts from a rebuilt surface, 0.21 eV below the prepared one in r²SCAN+rVV10, in which the Al atom has 4 F and 2 O as neighbours. An O and an F have also traded sites about 5 Å from that atom, which gives 0.05 eV of that gain. With 2 py, 2 of the surface's own O have changed site. That state's energy includes this, on which the methods can differ much. With 2 py, the Al atom has moved 2.0 Å from its place in the rebuilt surface, and is already partly removed. In r²SCAN+rVV10 the last py's uptake costs energy. Only forms that hold it on this Al atom were counted, so that state may be a forced one, whose energy includes the cost of opening the site, or a lower form was missed. The bonds that tie the atom to the surface fall from 5 to 4. Around the vacancy, 1 of the surface's own O has changed site. That state's energy includes this, on which the methods can differ much. By a learned potential, the surface with 2 py on its Al atom is metastable by about 2.1 eV. In r²SCAN+rVV10 the vacancy can heal by 0.8 eV. Its own record lists a doubt.", "r²SCAN+rVV10": 3.86, "HSE06-D3(BJ)": 3.67, "rev-vdW-DF2": 3.2, "RPBE": 0.95, "ωB97M-V": 3.79}], "agreement": {"margin": 0.03, "all methods but RPBE": {"on_each_member's_sign": {"agree": 2, "disagree": 0}, "on_each_pair's_order": {"agree": 1, "disagree": 0}}, "all methods": {"on_each_member's_sign": {"agree": 2, "disagree": 0}, "on_each_pair's_order": {"agree": 1, "disagree": 0}}, "HSE06-D3(BJ) against r²SCAN+rVV10": {"on_each_member's_sign": {"agree": 2, "disagree": 0}, "on_each_pair's_order": {"agree": 1, "disagree": 0}, "mean_difference": -0.225, "mean_absolute_difference_as_percent_of_the_mean_size": 5.0, "mean_absolute_difference_in_changes_between_members_as_percent_of_their_mean_size": 5.4}, "rev-vdW-DF2 against r²SCAN+rVV10": {"on_each_member's_sign": {"agree": 2, "disagree": 0}, "on_each_pair's_order": {"agree": 1, "disagree": 0}, "mean_difference": -0.835, "mean_absolute_difference_as_percent_of_the_mean_size": 18.5, "mean_absolute_difference_in_changes_between_members_as_percent_of_their_mean_size": 27.1}, "ωB97M-V against r²SCAN+rVV10": {"on_each_member's_sign": {"agree": 2, "disagree": 0}, "on_each_pair's_order": {"agree": 1, "disagree": 0}, "mean_difference": -0.085, "mean_absolute_difference_as_percent_of_the_mean_size": 1.9, "mean_absolute_difference_in_changes_between_members_as_percent_of_their_mean_size": 2.3}, "RPBE against r²SCAN+rVV10": {"on_each_member's_sign": {"agree": 2, "disagree": 0}, "on_each_pair's_order": {"agree": 1, "disagree": 0}, "mean_difference": -3.23, "mean_absolute_difference_as_percent_of_the_mean_size": 71.6, "mean_absolute_difference_in_changes_between_members_as_percent_of_their_mean_size": 48.8}}}, {"quantity": "the energy of the whole removal from this site, in eV", "methods_and_checks": ["A model of a step in thermal atomic layer etching. Materials and reagents are varied systematically, so this pair needn't be a known or workable etch. Each value is the energy of its equation's right side less the left, so a large positive one is a very unfavourable step. What isn't in square brackets is a gas. Each gas is the one written molecule, though some would condense or form dimers, as those of Al and Ga do strongly. Plane-wave PAW DFT, with no zero-point terms. Learned potentials proposed the structures, r²SCAN+rVV10 converged them, and any other method is a single point on those. RPBE has no dispersion term, so can put a state that dispersion binds, as it does a large adsorbed molecule, far too high. This sort of step hasn't been checked against measurements on surfaces. With two or more ligands on the atom, one search alone can miss a far lower form. "], "members": [{"member": "1", "note": "[surface] + pyridine → [vacancy] + AlF₃(py). It starts from a rebuilt surface, 0.21 eV below the prepared one in r²SCAN+rVV10, in which the Al atom has 4 F and 2 O as neighbours. An O and an F have also traded sites about 5 Å from that atom, which gives 0.05 eV of that gain. Around the vacancy, 1 of the surface's own O has changed site. That state's energy includes this, on which the methods can differ much. In r²SCAN+rVV10 the vacancy can heal by 0.8 eV. Its own record lists a doubt.", "r²SCAN+rVV10": 3.56, "HSE06-D3(BJ)": 3.3, "rev-vdW-DF2": 2.75, "RPBE": 1.26, "ωB97M-V": 3.48}, {"member": "2", "note": "[surface] + 2 pyridine → [vacancy] + AlF₃(py)₂. It starts from a rebuilt surface, 0.21 eV below the prepared one in r²SCAN+rVV10, in which the Al atom has 4 F and 2 O as neighbours. An O and an F have also traded sites about 5 Å from that atom, which gives 0.05 eV of that gain. Around the vacancy, 1 of the surface's own O has changed site. That state's energy includes this, on which the methods can differ much. In r²SCAN+rVV10 the vacancy can heal by 0.8 eV. Its own record lists a doubt.", "r²SCAN+rVV10": 2.66, "HSE06-D3(BJ)": 2.5, "rev-vdW-DF2": 1.99, "RPBE": 0.86, "ωB97M-V": 2.64}], "agreement": {"margin": 0.03, "all methods but RPBE": {"on_each_member's_sign": {"agree": 2, "disagree": 0}, "on_each_pair's_order": {"agree": 1, "disagree": 0}}, "all methods": {"on_each_member's_sign": {"agree": 2, "disagree": 0}, "on_each_pair's_order": {"agree": 1, "disagree": 0}}, "HSE06-D3(BJ) against r²SCAN+rVV10": {"on_each_member's_sign": {"agree": 2, "disagree": 0}, "on_each_pair's_order": {"agree": 1, "disagree": 0}, "mean_difference": -0.21, "mean_absolute_difference_as_percent_of_the_mean_size": 6.8, "mean_absolute_difference_in_changes_between_members_as_percent_of_their_mean_size": 11.1}, "rev-vdW-DF2 against r²SCAN+rVV10": {"on_each_member's_sign": {"agree": 2, "disagree": 0}, "on_each_pair's_order": {"agree": 1, "disagree": 0}, "mean_difference": -0.74, "mean_absolute_difference_as_percent_of_the_mean_size": 23.8, "mean_absolute_difference_in_changes_between_members_as_percent_of_their_mean_size": 15.6}, "ωB97M-V against r²SCAN+rVV10": {"on_each_member's_sign": {"agree": 2, "disagree": 0}, "on_each_pair's_order": {"agree": 1, "disagree": 0}, "mean_difference": -0.05, "mean_absolute_difference_as_percent_of_the_mean_size": 1.6, "mean_absolute_difference_in_changes_between_members_as_percent_of_their_mean_size": 6.7}, "RPBE against r²SCAN+rVV10": {"on_each_member's_sign": {"agree": 2, "disagree": 0}, "on_each_pair's_order": {"agree": 1, "disagree": 0}, "mean_difference": -2.05, "mean_absolute_difference_as_percent_of_the_mean_size": 65.9, "mean_absolute_difference_in_changes_between_members_as_percent_of_their_mean_size": 55.6}}}]}